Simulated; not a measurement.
{"material": "R-3m Bi₂Se₃(0001) on R-3m Bi₂Te₂Se(0001)", "family": "junctions of semiconductors and insulators", "design": {"substrate": "Bi2Te2Se", "film": "Bi2Se3", "fit": 1}, "method": "One abrupt interface between two stoichiometric slabs in vacuum, at 0 K, with the film strained to the substrate. Indices are on the axes of each space group's standard setting. Each crystal was relaxed beforehand in r²SCAN+rVV10 in VASP. The learned potential PET-MAD ranked its faces and endings, and with D3 chose the arrangement, and but for magnetic metals and some other magnets set the film's thinning and inner displacements and each slab's far face, which DFT holds as they are. r²SCAN+rVV10 in our DFT code (PAW, 480 eV, dipole correction) relaxed up to 6 Å on each side of the interface, and the same atoms of each slab alone, for up to three pairs of endings. The values are those of the pair with the highest work of separation less the cost of its two cuts, which is the potential's less what the bare slabs gain in DFT. Band edges are those of the unstrained bulk crystals in HSE06, plus any spin–orbit shift, lined up by the atoms' potentials in each slab's middle, and followed to the interface along any field there. The spin–orbit shifts of Bi₂Te₂Se and Bi₂Se₃ are HSE06's own, on that build. They're how far the whole zone's edges move, against the mean potential, when the coupling is turned on.", "check_against_measurements": {"summary": "The valence offsets were compared with published measurements on 103 pairs, whatever face was measured, and the conduction offsets on 40, many of them derived from measured gaps. They were 0.91 and 0.93 eV off (root mean square). Half of the valence offsets were within 0.38 eV, but 19 missed by over 1 eV, and the worst by 3.9 eV. Sorted afterwards, those with a face that is said to be made neutral by a partly filled plane, or with a warning of a field, did no better than predicting no change, and those with a gap of over 6 eV were about 1.2 eV off. The work and the dipole are unchecked. About a fifth of the library was added after this comparison: most of its magnets, ordered alloys and semimetals, every crystal of over 24 atoms, and those with Pr, Nd or a noble gas.", "properties": {"valence offset": {"bar": "missed, with a mean error in a change of 0.92 eV, against a bar of 0.35 and 1.76 for predicting no change", "least_change_taken_as_resolved": "0.95 eV"}, "conduction offset": {"bar": "missed, with a mean error in a change of 0.70 eV, against a bar of 0.35 and 1.42 for predicting no change", "least_change_taken_as_resolved": "0.95 eV"}}}, "known_limit": "Our DFT code often warns that a k-mesh, which is shifted off Γ, lacks the crystal's symmetry. For 107 bulk crystals with that warning, the HSE06 gaps were within 0.1 eV of VASP's. Its effect on the slabs is untested.", "warnings": ["Nothing tests how far the two crystals would react in time, or whether this interface could be grown. Other faces, endings or oxygen contents can give very different values."], "caution": "Some of these results are doubtful; see the notes after them.", "substrate": {"formula": "Bi2Te2Se", "space_group": "R-3m", "lattice_lengths_A": [4.306, 4.306, 30.945], "face": "(0001)", "cells_in_the_ending": 1, "outer_planes_before_relaxing": "Te, Bi at 1.8 Å", "on_the_relaxed_bare_face": "each element's outermost atom lies at a depth of 0.0 Å for Te, 1.8 Å for Bi and 3.6 Å for Se", "hse06_gap_eV": 0.24, "r2scan_rvv10_gap_without_spin_orbit_coupling_eV": 0.54, "spin_orbit_coupling_included": true, "bare_ionisation_energy_eV": 5.41, "bare_electron_affinity_eV": 5.17}, "film": {"formula": "Bi2Se3", "space_group": "R-3m", "lattice_lengths_A": [4.148, 4.148, 29.205], "face": "(0001)", "cells_in_the_ending": 1, "outer_planes_before_relaxing": "Se, Bi at 1.6 Å", "on_the_relaxed_bare_face": "each element's outermost atom lies at a depth of 0.0 Å for Se and 1.5 Å for Bi", "note": "The lattice lengths are the unstrained crystal's, and the bare levels the strained film's.", "hse06_gap_eV": null, "r2scan_rvv10_gap_without_spin_orbit_coupling_eV": 0.57, "spin_orbit_coupling_included": true, "bare_ionisation_energy_eV": null, "bare_electron_affinity_eV": null}, "fit": "1 cell of Bi₂Se₃(0001) on 1 of Bi₂Te₂Se(0001), with [2-1-10] along [1-210], in 16.1 Å² and 30 atoms; the film is strained by +3.8% and +3.8% in the plane and −4.1% along its normal", "values": {"valence_offset_eV": null, "conduction_offset_eV": null, "work_of_separation_J_per_m2": 0.31, "shortest_distance_across_A": 3.72, "interface_dipole_eV": null, "alignment": null}, "standard_errors": {}, "definitions": {"valence_offset_eV": "The film's valence edge less the substrate's.", "conduction_offset_eV": "The film's conduction edge less the substrate's.", "work_of_separation_J_per_m2": "The energy to part the interface into two relaxed slabs, with the film still strained.", "shortest_distance_across_A": "The shortest distance between an atom of the substrate and one of the film.", "interface_dipole_eV": "How far joining raises the film's levels against the substrate's, from where a common vacuum level puts them."}, "search": ["the learned potential PET-MAD, with D3's dispersion, relaxed 32 placings, and has a work of separation of 0.34 J/m² for this one", "Bi₂Te₂Se ends, before relaxing and in one cell of its face, in Te, Bi at 1.8 Å", "Bi₂Se₃ ends, before relaxing and in one cell of its face, in Se, Bi at 1.6 Å"], "other_endings": [], "bonding": "shortest distance across 3.72 Å (Se–Te, the film's atom first); contacts within 1.17 times their covalent radii and 0.7 Å of both atoms' shortest: none", "structure": {"cell_A": [[4.306, 0.0, 0.0], [-2.153, 3.729, 0.0], [0.0, 0.0, 69.12]], "symbols": "Te Bi Se Bi Te Te Bi Se Bi Te Te Bi Se Bi Te Se Bi Se Bi Se Se Bi Se Bi Se Se Bi Se Bi Se", "substrate_atoms": 15, "positions_from_the_learned_potential_A": [[0.01, 0.0, 6.62], [2.16, 1.25, 8.37], [0.0, 2.49, 10.22], [4.31, 0.0, 12.06], [2.15, 1.24, 13.82], [0.0, 2.49, 16.92], [4.31, 0.0, 18.68], [2.15, 1.24, 20.53], [-0.0, 2.49, 22.38], [2.15, 3.73, 24.13], [2.15, 1.24, 27.24], [-0.0, 2.49, 29.0], [2.15, 3.72, 30.82], [2.14, 1.23, 32.68], [-0.0, 2.47, 34.43], [0.0, 2.44, 62.5], [2.16, 1.2, 61.05], [2.16, 3.68, 59.17], [0.01, 2.43, 57.33], [2.16, 1.19, 55.85], [2.16, 3.68, 53.21], [0.01, 2.43, 51.73], [2.16, 1.19, 49.86], [2.16, 3.68, 48.0], [0.01, 2.43, 46.52], [2.16, 1.19, 43.87], [2.16, 3.68, 42.4], [0.01, 2.44, 40.52], [2.16, 1.2, 38.68], [2.16, 3.7, 37.22]], "relaxed_positions_A": [[0.01, 0.0, 6.62], [2.16, 1.25, 8.37], [0.0, 2.49, 10.22], [4.31, 0.0, 12.06], [2.15, 1.24, 13.82], [0.0, 2.49, 16.92], [4.31, 0.0, 18.68], [2.15, 1.24, 20.53], [0.0, 2.49, 22.38], [2.15, 3.73, 24.13], [2.15, 1.24, 27.24], [0.0, 2.49, 29.0], [2.15, 3.72, 30.84], [2.15, 1.24, 32.68], [-0.01, 2.48, 34.43], [-0.0, 2.46, 62.53], [2.15, 1.22, 61.08], [2.15, 3.7, 59.2], [-0.0, 2.45, 57.36], [2.15, 1.21, 55.88], [2.15, 3.7, 53.24], [-0.0, 2.45, 51.76], [2.15, 1.21, 49.89], [2.15, 3.7, 48.02], [-0.0, 2.45, 46.55], [2.15, 1.21, 43.9], [2.15, 3.7, 42.43], [0.0, 2.45, 40.56], [2.17, 1.2, 38.7], [2.16, 3.7, 37.22]], "largest_force_eV_per_A": 0.021}, "notes_on_the_results": {"warnings": ["Spin–orbit coupling may close or invert Bi₂Te₂Se's gap, so its edges may be out by a few tenths of an eV.", "Over the whole zone, and with spin–orbit coupling, HSE06 leaves Bi₂Se₃ next to no gap, so it has no band edges to line up.", "The comparison with measurements had no search of the whole zone, and took every spin–orbit shift from r²SCAN, so it doesn't test how the edges of Bi₂Te₂Se are found here."], "why_null": "Values of hse06_gap_eV, bare_ionisation_energy_eV, bare_electron_affinity_eV, valence_offset_eV, conduction_offset_eV, alignment and interface_dipole_eV that aren't known to be sound are left out."}, "run_times": ["structure search with the learned potential PET-MAD and D3 (30 atoms): 62 s on 16 vCPUs (Intel Xeon).", "r²SCAN+rVV10 potentials and edges of a bulk crystal in our DFT code, 2 runs (5 atoms): 8 to 10 s each on 16 vCPUs (AMD EPYC, Intel Xeon).", "HSE06 band edges of a bulk crystal in our DFT code, 2 runs (5 atoms): 9 to 10 s each on 16 vCPUs (AMD EPYC).", "r²SCAN+rVV10 relaxation of a slab in our DFT code, 3 runs (15 to 30 atoms): 21 to 42 s each on 16 vCPUs (AMD EPYC).", "r²SCAN+rVV10 single point of a slab in our DFT code, 3 runs (15 to 30 atoms): 11 to 40 s each on 16 vCPUs (AMD EPYC, Intel Xeon).", "HSE06 band edges of Bi₂Te₂Se, at listed points and over the zone, in our DFT code (5 atoms): 17 s on 16 vCPUs (Intel Xeon).", "HSE06 band edges of Bi₂Te₂Se over the zone, without and with spin–orbit coupling, each started from r²SCAN, in our DFT code (5 atoms): 172 s on 16 vCPUs (Intel Xeon).", "HSE06 band edges of Bi₂Se₃, at listed points and over the zone, in our DFT code (5 atoms): 15 s on 16 vCPUs (AMD EPYC).", "HSE06 band edges of Bi₂Se₃ over the zone, without and with spin–orbit coupling, each started from r²SCAN, in our DFT code (5 atoms): 351 s on 16 vCPUs (Intel Xeon)."]}